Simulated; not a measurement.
{"formula": "KGaSi3O8", "space_group": "P-1", "property": "orbital make-up of the electronic states", "method": {"name": "r²SCAN, with Löwdin's projections of the states", "program": "our DFT code", "known_error": "In our tests on 61 crystals, our DFT code and VASP agreed within 0.05 eV on a centre and 1 point on a share nine times in ten, but another choice of orbitals often changes a share by 10 to 60% of itself, and typically moves a centre by 0.1 eV, or by 0.3 for an early metal's d and 0.7 for a metal's p."}, "notes": ["Our DFT code projects the states on free atoms' orbitals, made orthogonal by Löwdin's method, and our own script averages over energy, so counts and shares are approximate.", "A shell's centre is the mean energy of the middle 80% of its filled states, over all its element's atoms, and its marks are the means around their 10% and 90% points. Its count includes its share of the bonds, so a formally empty shell has one too.", "What a shell has below the lowest energy that is counted, as in the 2s bands of N, O and F, is left out, so its count can be short.", "Energies are from the valence-band top, and states are counted down to −12 eV, or −17 for K 3p and Ga 4s. A shell may have gaps between its marks, so its centre is a mean and needn't be a level. Weight in a distant band can pull a mark far out, and the centre too.", "The shares of the highest filled and the lowest empty state are means over any states that are degenerate with them. Those within 0.3 eV can differ, since a flatter band nearby can outweigh that state.", "The remaining notes are on the crystal's structure and ground state.", "The gap in r²SCAN is typically 20 to 30% too narrow, by our tests."], "caution": "Some of these results are doubtful; see the notes after them.", "structure": {"cell": {"a": 7.299, "b": 7.658, "c": 8.026, "alpha": 113.03, "beta": 104.66, "gamma": 103.25}, "sites": [["K", "2i", 0.1384, 0.2907, 0.271], ["Ga", "2i", 0.2123, 0.8249, 0.2003], ["Si", "2i", 0.24, 0.1903, 0.8273], ["Si", "2i", 0.3338, 0.5933, 0.8318], ["Si", "2i", 0.355, 0.8167, 0.5892], ["O", "2i", 0.0289, 0.1353, 0.8554], ["O", "2i", 0.2052, 0.6747, 0.9571], ["O", "2i", 0.253, 0.7043, 0.3536], ["O", "2i", 0.2548, 0.9819, 0.6821], ["O", "2i", 0.2666, 0.3464, 0.7365], ["O", "2i", 0.2853, 0.6322, 0.6428], ["O", "2i", 0.4012, 0.0834, 0.3211], ["O", "2i", 0.4215, 0.2984, 0.0434]], "relaxed_in": "r²SCAN", "starting_structure": "a guess, made by putting other elements into another crystal's structure, and relaxing or resizing it with learned potentials"}, "values": {"filled_shells": {"K 3p": {"electrons_per_atom": 6.0, "centre_eV": -10.69, "lower_mark_eV": -10.8, "upper_mark_eV": -10.6}, "Ga 4s": {"electrons_per_atom": 0.5, "centre_eV": -6.01, "lower_mark_eV": -7.5, "upper_mark_eV": -3.8}, "Ga 4p": {"electrons_per_atom": 0.8, "centre_eV": -3.43, "lower_mark_eV": -5.0, "upper_mark_eV": -1.5}, "Si 3p": {"electrons_per_atom": 0.9, "centre_eV": -4.38, "lower_mark_eV": -6.9, "upper_mark_eV": -1.8}, "O 2p": {"electrons_per_atom": 5.2, "centre_eV": -2.49, "lower_mark_eV": -6.3, "upper_mark_eV": -0.5}}, "shares_within_0.3_eV_of_the_valence_band_top_percent": {"O 2p": 98, "the rest": 2}, "shares_within_0.3_eV_of_the_conduction_band_bottom_percent": {"Ga 4s": 13, "O 2p": 4, "Ga 4p": 1, "Si 3p": 1, "the rest": 80}, "shares_of_the_highest_filled_state_percent": {"O 2p": 98, "the rest": 1}, "shares_of_the_lowest_empty_state_percent": {"Ga 4s": 12, "O 2p": 3, "Ga 4p": 1, "the rest": 84}}, "ground_state": {"method": "r²SCAN", "program": "our DFT code", "energy_above_hull_meV_per_atom": 0, "magnetic_order": "none"}, "notes_on_the_results": {"notes": ["The highest energy at which K 3p holds most of the states is −10.61 eV, and the next band begins 1.55 eV above that.", "The rest of the states lies in shells that aren't named, such as most elements' outer s, or in no orbital, as between the atoms. At the conduction-band bottom it is so large that the named shells are a poor description. Most metals' empty p shells aren't projected on, so their neighbours' counts and shares take in part of that weight."]}, "run_times": {"this_property": ["Our DFT code, r²SCAN single point with density of states (26 atoms, 4×4×4 k-mesh, 648-point k-mesh for the density of states): 57 s on 16 vCPUs (AMD EPYC)."]}}